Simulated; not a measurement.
{"series": "Ordered monolayers: R–OH → RO* + H*; bare α-Al₂O₃(1-102); 4.11 molecules per nm²", "what_changes": "the tail", "about": "These values are gathered from the members' own records, and the series may have further members that aren't given here. A pair of members is compared in the methods that have both. The methods disagree on it if two put it in opposite orders, each by more than any stated margin, and it's otherwise too close to tell if one is within that margin. Signs are counted likewise. A percentage is null where the mean size is within the margin. Agreement between methods doesn't show that they're right.", "quantities": [{"quantity": "the energy of the equation, per molecule, in eV", "methods_and_checks": ["Plane-wave PAW DFT in VASP 6.6.1, at 0 K with no vibrations. rev-vdW-DF2 relaxed the structures, and r²SCAN+rVV10, optB88-vdW and BEEF-vdW are single points on those. These calculations missed our marks against measured monolayers, as their changes of work function are off by 69 to 87%, mostly too negative, and their energies are unchecked. A second, harder search of 55 random layers found a packing over 0.1 eV lower for 3 of them, by up to 0.3 eV (16%). It moved their changes of work function, which depend strongly on the packing, by about 0.14 eV (12%) on average, and by up to 1.6 eV."], "members": [{"member": "R = butyl", "rev-vdW-DF2": -2.06, "r²SCAN+rVV10": -2.18, "optB88-vdW": -2.25, "BEEF-vdW": -1.69}, {"member": "R = phenyl", "rev-vdW-DF2": -2.1, "r²SCAN+rVV10": -2.27, "optB88-vdW": -2.31, "BEEF-vdW": -1.65}, {"member": "R = octyl", "rev-vdW-DF2": -2.42, "r²SCAN+rVV10": -2.56, "optB88-vdW": -2.76, "BEEF-vdW": -1.92}, {"member": "R = dodecyl", "rev-vdW-DF2": -2.78, "r²SCAN+rVV10": -2.92, "optB88-vdW": -3.25, "BEEF-vdW": -2.2}, {"member": "R = octadecyl", "rev-vdW-DF2": -3.31, "r²SCAN+rVV10": -3.48, "optB88-vdW": -4.0, "BEEF-vdW": -2.56}], "agreement": {"margin": 0.1, "all methods": {"on_each_member's_sign": {"agree": 5, "disagree": 0}, "on_each_pair's_order": {"agree": 9, "disagree": 0, "too_close_to_tell": 1}}, "r²SCAN+rVV10 against rev-vdW-DF2": {"on_each_member's_sign": {"agree": 5, "disagree": 0}, "on_each_pair's_order": {"agree": 9, "disagree": 0, "too_close_to_tell": 1}, "mean_difference": -0.148, "mean_absolute_difference_as_percent_of_the_mean_size": 5.8, "mean_absolute_difference_in_changes_between_members_as_percent_of_their_mean_size": 4.1}, "optB88-vdW against rev-vdW-DF2": {"on_each_member's_sign": {"agree": 5, "disagree": 0}, "on_each_pair's_order": {"agree": 9, "disagree": 0, "too_close_to_tell": 1}, "mean_difference": -0.38, "mean_absolute_difference_as_percent_of_the_mean_size": 15.0, "mean_absolute_difference_in_changes_between_members_as_percent_of_their_mean_size": 39.6}, "BEEF-vdW against rev-vdW-DF2": {"on_each_member's_sign": {"agree": 5, "disagree": 0}, "on_each_pair's_order": {"agree": 9, "disagree": 0, "too_close_to_tell": 1}, "mean_difference": 0.53, "mean_absolute_difference_as_percent_of_the_mean_size": 20.9, "mean_absolute_difference_in_changes_between_members_as_percent_of_their_mean_size": 28.0}}}, {"quantity": "the change of work function, in eV", "methods_and_checks": ["Plane-wave PAW DFT in VASP 6.6.1, at 0 K with no vibrations. rev-vdW-DF2 relaxed the structures, and r²SCAN+rVV10, optB88-vdW and BEEF-vdW are single points on those. These calculations missed our marks against measured monolayers, as their changes of work function are off by 69 to 87%, mostly too negative, and their energies are unchecked. A second, harder search of 55 random layers found a packing over 0.1 eV lower for 3 of them, by up to 0.3 eV (16%). It moved their changes of work function, which depend strongly on the packing, by about 0.14 eV (12%) on average, and by up to 1.6 eV."], "members": [{"member": "R = butyl", "rev-vdW-DF2": -0.47, "r²SCAN+rVV10": -0.41, "optB88-vdW": -0.46, "BEEF-vdW": -0.36}, {"member": "R = phenyl", "rev-vdW-DF2": -0.21, "r²SCAN+rVV10": -0.15, "optB88-vdW": -0.21, "BEEF-vdW": -0.1}, {"member": "R = octyl", "rev-vdW-DF2": -0.51, "r²SCAN+rVV10": -0.46, "optB88-vdW": -0.51, "BEEF-vdW": -0.41}, {"member": "R = dodecyl", "rev-vdW-DF2": -0.51, "r²SCAN+rVV10": -0.46, "optB88-vdW": -0.51, "BEEF-vdW": -0.41}, {"member": "R = octadecyl", "rev-vdW-DF2": -0.51, "r²SCAN+rVV10": -0.46, "optB88-vdW": -0.51, "BEEF-vdW": -0.41}], "agreement": {"margin": 0.3, "all methods": {"on_each_member's_sign": {"agree": 4, "disagree": 0, "too_close_to_tell": 1}, "on_each_pair's_order": {"agree": 0, "disagree": 0, "too_close_to_tell": 10}}, "r²SCAN+rVV10 against rev-vdW-DF2": {"on_each_member's_sign": {"agree": 4, "disagree": 0, "too_close_to_tell": 1}, "on_each_pair's_order": {"agree": 0, "disagree": 0, "too_close_to_tell": 10}, "mean_difference": 0.054, "mean_absolute_difference_as_percent_of_the_mean_size": 12.2, "mean_absolute_difference_in_changes_between_members_as_percent_of_their_mean_size": null}, "optB88-vdW against rev-vdW-DF2": {"on_each_member's_sign": {"agree": 4, "disagree": 0, "too_close_to_tell": 1}, "on_each_pair's_order": {"agree": 0, "disagree": 0, "too_close_to_tell": 10}, "mean_difference": 0.002, "mean_absolute_difference_as_percent_of_the_mean_size": 0.5, "mean_absolute_difference_in_changes_between_members_as_percent_of_their_mean_size": null}, "BEEF-vdW against rev-vdW-DF2": {"on_each_member's_sign": {"agree": 4, "disagree": 0, "too_close_to_tell": 1}, "on_each_pair's_order": {"agree": 0, "disagree": 0, "too_close_to_tell": 10}, "mean_difference": 0.104, "mean_absolute_difference_as_percent_of_the_mean_size": 23.5, "mean_absolute_difference_in_changes_between_members_as_percent_of_their_mean_size": null}}}]}